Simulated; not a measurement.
{"formula": "Rb3VTe2S2", "space_group": "Fmm2", "property": "effective masses", "method": {"name": "r²SCAN+rVV10 without spin–orbit coupling or phonons, as the bare bands' conductivity masses, averaged over each edge's carriers at 300 K", "program": "The DFT code and BoltzTraP2 26.3.1", "known_error": "In our tests against HSE06 with spin–orbit coupling, r²SCAN's mean masses were 8% off for the electrons of 12 semiconductors and 13% off for the holes of nine, which were mostly too light."}, "notes": ["A carrier's mass is the harmonic mean over directions.", "The distance to the next band is the least at one k-point, among the states within 0.1 eV of the edge.", "Spin–orbit coupling on its heavy atoms can change the masses markedly.", "Coordinates of k are in the reciprocal axes of the conventional cell.", "The remaining notes are on the crystal's structure and ground state.", "Without spin–orbit coupling, a narrow gap in r²SCAN+rVV10 of a compound of Sb, Te, Hg or Tl can be too wide as well as too narrow."], "structure": {"cell": {"a": 11.001, "b": 12.25, "c": 8.616}, "sites": [["Rb", "4a", 0, 0, 0], ["Rb", "8b", 0.25, 0.25, 0.1107], ["V", "4a", 0, 0, 0.5303], ["Te", "8c", 0, 0.1708, 0.3624], ["S", "8d", 0.1578, 0, 0.6712]], "relaxed_in": "r²SCAN+rVV10", "starting_structure": "a guess, made by putting other elements into a known structure and scaling its cell"}, "values": {"electron_mass_mₑ": 1.3, "electron_masses_by_direction_mₑ": {"along b": 0.83, "along a": 1.8, "along c": 2.1}, "electron_density_of_states_mass_mₑ": 1.4, "effective_density_of_conduction_states_at_300_K_per_cm3": 4e+19, "conduction_bottom_at": "zone-boundary point k = (0, 0, 1)", "distance_to_the_next_conduction_band_eV": 0.15, "hole_mass_mₑ": 1.1, "hole_masses_by_direction_mₑ": {"along b": 0.56, "along c": 1.1, "along a": 11}, "hole_density_of_states_mass_mₑ": 1.6, "effective_density_of_valence_states_at_300_K_per_cm3": 5.1e+19, "valence_top_at": "zone-boundary point k = (0, 0, 1)", "distance_to_the_next_valence_band_eV": 0.26}, "ground_state": {"method": "r²SCAN+rVV10", "program": "dft", "energy_above_hull_meV_per_atom": 84, "magnetic_order": "none"}, "run_times": {"this_property": ["r²SCAN+rVV10 single point with band energies (8 atoms, 32 k-points, bands at 42 k-points): 15 s on 4 vCPUs (Intel Xeon).", "r²SCAN+rVV10 single point with band energies, 4 runs (8 atoms, 32 k-points): from 14 s (bands at 141 k-points) to 30 s (bands at 320 k-points) on 16 vCPUs (Intel Xeon), summing to 75 s.", "BoltzTraP2, band interpolation and Boltzmann transport (8 atoms, 5 bands, 365 irreducible k-points): 7 s on 4 vCPUs (AMD EPYC).", "Together these used 21 vCPU-minutes."]}}